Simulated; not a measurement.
{"material": "P-3m1 Ag₂BaS₂(0001) on R-3m BaTiF₆(11-20)", "family": "junctions of semiconductors and insulators", "design": {"substrate": "BaTiF6", "film": "Ag2BaS2", "fit": 1}, "method": "One abrupt interface between two stoichiometric slabs in vacuum, at 0 K, with the film strained to the substrate. Indices are on the axes of each space group's standard setting. Each crystal was relaxed beforehand in r²SCAN+rVV10 in VASP. The learned potential PET-MAD ranked its faces and endings, and with D3 chose the arrangement, and but for magnetic metals and some other magnets set the film's thinning and inner displacements and each slab's far face, which DFT holds as they are. r²SCAN+rVV10 in our DFT code (PAW, 480 eV, dipole correction) relaxed up to 6 Å on each side of the interface, and the same atoms of each slab alone, for up to three pairs of endings. The values are those of the pair with the highest work of separation less the cost of its two cuts, which is the potential's less what the bare slabs gain in DFT. Band edges are those of the unstrained bulk crystals in HSE06, plus any spin–orbit shift from r²SCAN in VASP, lined up by the atoms' potentials in each slab's middle, and followed to the interface along any field there.", "check_against_measurements": {"summary": "The valence offsets were compared with published measurements on 103 pairs, whatever face was measured, and the conduction offsets on 40, many of them derived from measured gaps. They were 0.91 and 0.93 eV off (root mean square). Half of the valence offsets were within 0.38 eV, but 19 missed by over 1 eV, and the worst by 3.9 eV. Sorted afterwards, those with a face that is said to be made neutral by a partly filled plane, or with a warning of a field, did no better than predicting no change, and those with a gap of over 6 eV were about 1.2 eV off. The work and the dipole are unchecked. About a fifth of the library was added after this comparison: most of its magnets, ordered alloys and semimetals, every crystal of over 24 atoms, and those with Pr, Nd or a noble gas.", "properties": {"valence offset": {"bar": "missed, with a mean error in a change of 0.92 eV, against a bar of 0.35 and 1.76 for predicting no change", "least_change_taken_as_resolved": "0.95 eV"}, "conduction offset": {"bar": "missed, with a mean error in a change of 0.70 eV, against a bar of 0.35 and 1.42 for predicting no change", "least_change_taken_as_resolved": "0.95 eV"}}}, "warnings": ["Nothing tests how far the two crystals would react in time, or whether this interface could be grown. Other faces, endings or oxygen contents can give very different values."], "substrate": {"formula": "BaTiF6", "space_group": "R-3m", "lattice_lengths_A": [7.346, 7.346, 7.177], "face": "(11-20)", "cells_in_the_ending": 1, "outer_planes_before_relaxing": "F₂, BaTiF₂ at 1.3 Å, F₂ at 2.6 Å", "on_the_relaxed_bare_face": "each element's outermost atom lies at a depth of 0.0 Å for F, 1.2 Å for Ti and 1.4 Å for Ba", "hse06_gap_eV": 6.64, "r2scan_rvv10_gap_without_spin_orbit_coupling_eV": 4.98, "spin_orbit_coupling_included": true, "bare_ionisation_energy_eV": 10.69, "bare_electron_affinity_eV": 4.05}, "film": {"formula": "Ag2BaS2", "space_group": "P-3m1", "lattice_lengths_A": [4.353, 4.353, 7.203], "face": "(0001)", "cells_in_the_ending": 1, "outer_planes_before_relaxing": "Ag, S at 0.9 Å, Ba at 2.7 Å", "on_the_relaxed_bare_face": "each element's outermost atom lies at a depth of 0.0 Å for Ag, 0.5 Å for S and 2.5 Å for Ba", "note": "The lattice lengths are the unstrained crystal's, and the bare levels the strained film's.", "hse06_gap_eV": 1.99, "r2scan_rvv10_gap_without_spin_orbit_coupling_eV": 1.36, "spin_orbit_coupling_included": true, "bare_ionisation_energy_eV": 5.49, "bare_electron_affinity_eV": 3.5}, "fit": "6 cells of Ag₂BaS₂(0001) on 3 of BaTiF₆(11-20), with [1-100] along [0001], in 91.3 Å² and 240 atoms; the film is strained by −2.6% and −4.8% in the plane and +3.6% along its normal", "values": {"valence_offset_eV": 5.1, "conduction_offset_eV": 0.45, "work_of_separation_J_per_m2": 0.32, "shortest_distance_across_A": 2.54, "interface_dipole_eV": -0.1, "alignment": "staggered (type II), with the lower conduction edge in BaTiF₆ and the higher valence edge in Ag₂BaS₂"}, "standard_errors": {}, "definitions": {"valence_offset_eV": "The film's valence edge less the substrate's.", "conduction_offset_eV": "The film's conduction edge less the substrate's.", "work_of_separation_J_per_m2": "The energy to part the interface into two relaxed slabs, with the film still strained.", "shortest_distance_across_A": "The shortest distance between an atom of the substrate and one of the film.", "interface_dipole_eV": "How far joining raises the film's levels against the substrate's, from where a common vacuum level puts them."}, "search": ["the learned potential PET-MAD, with D3's dispersion, relaxed 32 placings, and has a work of separation of 0.47 J/m² for this one", "BaTiF₆ ends, before relaxing and in one cell of its face, in F₂, BaTiF₂ at 1.3 Å, F₂ at 2.6 Å", "Ag₂BaS₂ ends, before relaxing and in one cell of its face, in Ag, S at 0.9 Å, Ba at 2.7 Å"], "other_endings": [], "bonding": "shortest distance across 2.54 Å (Ag–F, the film's atom first); contacts within 1.17 times their covalent radii and 0.7 Å of both atoms' shortest: none", "structure": {"cell_A": [[3.526, 6.251, 0.0], [-11.082, 6.251, 0.0], [0.0, 0.0, 60.48]], "symbols": "F F Ba Ti F F F F F F Ba Ti F F F F F F Ba Ti F F F F F F Ba Ti F F F F F F Ba Ti F F F F F F Ba Ti F F F F F F Ba Ti F F F F F F Ba Ti F F F F F F Ba Ti F F F F F F Ba Ti F F F F F F Ba Ti F F F F F F Ba Ti F F F F F F Ba Ti F F F F F F Ba Ti F F F F F F Ba Ti F F F F Ag S Ba S Ag Ag S Ba S Ag Ag S Ba S Ag Ag S Ba S Ag Ag S Ba S Ag Ag S Ba S Ag Ag S Ba S Ag Ag S Ba S Ag Ag S Ba S Ag Ag S Ba S Ag Ag S Ba S Ag Ag S Ba S Ag Ag S Ba S Ag Ag S Ba S Ag Ag S Ba S Ag Ag S Ba S Ag Ag S Ba S Ag Ag S Ba S Ag Ag S Ba S Ag Ag S Ba S Ag Ag S Ba S Ag Ag S Ba S Ag Ag S Ba S Ag Ag S Ba S Ag", "substrate_atoms": 120, "positions_from_the_learned_potential_A": [[-6.82, 3.91, 6.65], [-5.6, 8.59, 6.66], [-11.08, 6.25, 8.06], [-4.45, 9.38, 7.85], [-3.58, 7.69, 7.86], [-5.31, 11.06, 7.87], [-5.6, 8.74, 9.23], [-3.29, 10.01, 9.22], [-2.58, 6.87, 10.37], [-9.85, 5.63, 10.37], [-6.88, 9.38, 11.66], [-8.65, 6.25, 11.66], [-7.9, 4.53, 11.66], [-4.52, 7.97, 11.66], [-9.85, 5.63, 12.95], [-2.57, 6.87, 12.95], [-3.24, 9.99, 14.04], [-5.66, 8.76, 14.04], [-7.56, 12.5, 15.33], [-4.45, 9.38, 15.33], [-3.7, 7.66, 15.33], [-5.2, 11.1, 15.33], [-5.66, 8.76, 16.62], [-3.24, 9.99, 16.62], [-2.57, 6.87, 17.71], [-9.85, 5.63, 17.71], [-6.89, 9.37, 18.96], [-8.64, 6.24, 18.97], [-7.89, 4.54, 19.0], [-4.54, 7.94, 19.03], [-9.83, 5.61, 20.3], [-2.56, 6.88, 20.28], [-3.36, 9.98, 21.42], [-5.69, 8.71, 21.43], [-6.25, 6.18, 22.55], [-4.51, 9.31, 22.75], [-3.65, 7.63, 22.72], [-5.32, 11.01, 22.87], [-5.62, 8.5, 24.0], [-3.3, 9.99, 23.98], [-8.17, 10.16, 6.65], [0.61, 2.34, 6.66], [-1.34, 6.25, 8.06], [-9.32, 9.38, 7.85], [-8.45, 7.69, 7.86], [0.9, 4.81, 7.87], [0.62, 2.49, 9.23], [-8.16, 10.01, 9.22], [-7.45, 6.87, 10.37], [-0.11, 5.63, 10.37], [-0.67, 3.13, 11.66], [1.09, 6.25, 11.66], [1.84, 4.53, 11.66], [-9.39, 7.97, 11.66], [-0.12, 5.63, 12.95], [-7.44, 6.87, 12.95], [-8.11, 9.99, 14.04], [0.56, 2.51, 14.04], [-1.34, 6.25, 15.33], [-9.32, 9.38, 15.33], [-8.57, 7.66, 15.33], [1.02, 4.84, 15.33], [0.56, 2.51, 16.62], [-8.11, 9.99, 16.62], [-7.44, 6.87, 17.71], [-0.12, 5.63, 17.71], [-0.67, 3.12, 18.97], [1.09, 6.25, 18.97], [1.85, 4.55, 19.02], [-9.4, 7.95, 19.02], [-0.09, 5.61, 20.3], [-7.47, 6.86, 20.31], [-8.13, 10.05, 21.46], [0.65, 2.54, 21.45], [-11.03, 6.3, 22.53], [1.79, 3.19, 22.8], [-8.46, 7.74, 22.9], [0.95, 4.87, 22.83], [0.56, 2.47, 23.99], [-8.12, 10.21, 24.03], [-1.96, 3.91, 6.65], [-0.74, 8.59, 6.66], [-6.21, 6.25, 8.06], [-3.1, 3.13, 7.85], [-2.24, 1.44, 7.86], [-3.97, 4.81, 7.87], [-4.25, 2.49, 9.23], [-1.95, 3.76, 9.22], [2.29, 6.87, 10.37], [-4.98, 5.63, 10.37], [-2.02, 9.38, 11.66], [-3.78, 6.25, 11.66], [-3.03, 4.53, 11.66], [0.35, 7.97, 11.66], [-4.98, 5.63, 12.95], [2.3, 6.87, 12.95], [-1.9, 3.74, 14.04], [-4.31, 2.51, 14.04], [-6.21, 6.25, 15.33], [-3.11, 3.13, 15.33], [-2.36, 1.41, 15.33], [-3.85, 4.84, 15.33], [-4.31, 2.51, 16.62], [-1.9, 3.74, 16.62], [2.3, 6.87, 17.71], [-4.98, 5.63, 17.71], [-2.01, 9.37, 18.98], [-3.77, 6.24, 18.97], [-3.02, 4.54, 19.01], [0.33, 7.96, 19.04], [-4.93, 5.59, 20.32], [2.29, 6.89, 20.3], [-2.0, 3.81, 21.5], [-4.27, 2.52, 21.55], [-1.35, 6.27, 22.55], [-3.08, 3.13, 22.87], [-2.17, 1.49, 22.88], [-4.01, 4.78, 23.02], [-0.66, 8.54, 24.12], [-1.91, 3.96, 24.06], [-2.52, 3.11, 53.83], [-0.09, 3.09, 53.26], [-1.27, 1.0, 51.27], [-2.55, 3.06, 49.37], [-0.13, 3.04, 48.42], [-2.53, 3.09, 46.65], [-0.11, 3.07, 45.72], [-1.29, 0.98, 43.8], [-2.55, 3.05, 41.89], [-0.13, 3.04, 40.96], [-2.53, 3.09, 39.19], [-0.11, 3.07, 38.26], [-1.29, 0.98, 36.34], [-2.55, 3.05, 34.43], [-0.13, 3.04, 33.5], [-2.53, 3.09, 31.73], [-0.12, 3.06, 30.82], [-1.28, 0.94, 28.86], [-2.56, 3.02, 27.08], [-0.19, 3.03, 26.24], [-6.21, 5.2, 53.83], [-3.79, 5.17, 53.26], [-4.97, 3.08, 51.27], [-6.24, 5.14, 49.37], [-3.82, 5.12, 48.42], [-6.23, 5.17, 46.65], [-3.8, 5.16, 45.72], [-4.98, 3.06, 43.8], [-6.25, 5.14, 41.89], [-3.82, 5.12, 40.96], [-6.23, 5.17, 39.19], [-3.8, 5.16, 38.26], [-4.98, 3.06, 36.34], [-6.25, 5.14, 34.43], [-3.82, 5.12, 33.5], [-6.23, 5.17, 31.73], [-3.81, 5.14, 30.81], [-5.03, 3.04, 28.84], [-6.25, 5.15, 26.89], [-3.82, 5.02, 26.23], [-2.6, 7.28, 53.83], [-0.18, 7.26, 53.26], [-1.36, 5.17, 51.27], [-2.63, 7.23, 49.37], [-0.21, 7.2, 48.42], [-2.62, 7.26, 46.65], [-0.19, 7.24, 45.72], [-1.37, 5.15, 43.8], [-2.64, 7.22, 41.89], [-0.21, 7.2, 40.96], [-2.62, 7.26, 39.19], [-0.19, 7.24, 38.26], [-1.37, 5.15, 36.34], [-2.64, 7.22, 34.43], [-0.21, 7.2, 33.5], [-2.62, 7.26, 31.73], [-0.19, 7.24, 30.81], [-1.38, 5.15, 28.86], [-2.65, 7.17, 26.86], [-0.21, 7.2, 26.29], [-9.9, 7.28, 53.83], [-7.48, 7.26, 53.26], [-8.66, 5.17, 51.27], [-9.93, 7.23, 49.37], [-7.52, 7.2, 48.42], [-9.92, 7.26, 46.65], [-7.49, 7.24, 45.72], [-8.67, 5.15, 43.8], [-9.94, 7.22, 41.89], [-7.52, 7.2, 40.96], [-9.92, 7.26, 39.19], [-7.49, 7.24, 38.26], [-8.67, 5.15, 36.34], [-9.94, 7.22, 34.43], [-7.52, 7.2, 33.5], [-9.92, 7.26, 31.73], [-7.49, 7.24, 30.81], [-8.67, 5.15, 28.86], [-9.97, 7.17, 26.87], [-7.53, 7.24, 26.27], [-6.29, 9.36, 53.83], [-3.87, 9.34, 53.26], [-5.05, 7.25, 51.27], [-6.32, 9.31, 49.37], [-3.91, 9.29, 48.42], [-6.31, 9.34, 46.65], [-3.88, 9.32, 45.72], [-5.06, 7.23, 43.8], [-6.33, 9.31, 41.89], [-3.91, 9.29, 40.96], [-6.31, 9.34, 39.19], [-3.88, 9.32, 38.26], [-5.06, 7.23, 36.34], [-6.33, 9.31, 34.43], [-3.91, 9.29, 33.5], [-6.31, 9.34, 31.73], [-3.89, 9.32, 30.82], [-5.05, 7.2, 28.86], [-6.33, 9.29, 27.06], [-3.92, 9.25, 26.27], [1.09, 5.2, 53.83], [-7.57, 11.42, 53.26], [-8.74, 9.33, 51.27], [1.06, 5.14, 49.37], [-7.6, 11.37, 48.42], [1.08, 5.17, 46.65], [-7.58, 11.41, 45.72], [-8.76, 9.31, 43.8], [1.06, 5.14, 41.89], [-7.6, 11.37, 40.96], [1.08, 5.17, 39.19], [-7.58, 11.41, 38.26], [-8.76, 9.31, 36.34], [1.06, 5.14, 34.43], [-7.6, 11.37, 33.5], [1.08, 5.17, 31.73], [-7.58, 11.38, 30.81], [-8.81, 9.28, 28.85], [1.03, 5.12, 26.93], [-7.63, 11.29, 26.29]], "relaxed_positions_A": [[-6.82, 3.91, 6.65], [-5.6, 8.59, 6.66], [-11.08, 6.25, 8.06], [-4.45, 9.38, 7.85], [-3.58, 7.69, 7.86], [-5.31, 11.06, 7.87], [-5.6, 8.74, 9.23], [-3.29, 10.01, 9.22], [-2.58, 6.87, 10.37], [-9.85, 5.63, 10.37], [-6.88, 9.38, 11.66], [-8.65, 6.25, 11.66], [-7.9, 4.53, 11.66], [-4.52, 7.97, 11.66], [-9.85, 5.63, 12.95], [-2.57, 6.87, 12.95], [-3.24, 9.99, 14.04], [-5.66, 8.76, 14.04], [-7.56, 12.5, 15.33], [-4.45, 9.38, 15.33], [-3.7, 7.66, 15.33], [-5.2, 11.1, 15.33], [-5.66, 8.76, 16.62], [-3.24, 9.99, 16.62], [-2.57, 6.87, 17.71], [-9.85, 5.63, 17.71], [-6.89, 9.37, 19.04], [-8.64, 6.24, 18.98], [-7.9, 4.54, 18.98], [-4.53, 7.95, 19.0], [-9.84, 5.62, 20.29], [-2.55, 6.87, 20.27], [-3.35, 9.97, 21.36], [-5.67, 8.7, 21.37], [-6.25, 6.17, 22.62], [-4.5, 9.3, 22.72], [-3.65, 7.61, 22.67], [-5.3, 11.01, 22.79], [-5.65, 8.52, 23.92], [-3.27, 9.97, 23.91], [-8.17, 10.16, 6.65], [0.61, 2.34, 6.66], [-1.34, 6.25, 8.06], [-9.32, 9.38, 7.85], [-8.45, 7.69, 7.86], [0.9, 4.81, 7.87], [0.62, 2.49, 9.23], [-8.16, 10.01, 9.22], [-7.45, 6.87, 10.37], [-0.11, 5.63, 10.37], [-0.67, 3.13, 11.66], [1.09, 6.25, 11.66], [1.84, 4.53, 11.66], [-9.39, 7.97, 11.66], [-0.12, 5.63, 12.95], [-7.44, 6.87, 12.95], [-8.11, 9.99, 14.04], [0.56, 2.51, 14.04], [-1.34, 6.25, 15.33], [-9.32, 9.38, 15.33], [-8.57, 7.66, 15.33], [1.02, 4.84, 15.33], [0.56, 2.51, 16.62], [-8.11, 9.99, 16.62], [-7.44, 6.87, 17.71], [-0.12, 5.63, 17.71], [-0.67, 3.13, 19.06], [1.09, 6.25, 18.99], [1.84, 4.54, 19.0], [-9.39, 7.95, 18.99], [-0.1, 5.62, 20.29], [-7.46, 6.85, 20.3], [-8.14, 10.04, 21.41], [0.66, 2.52, 21.39], [-11.04, 6.29, 22.6], [1.79, 3.17, 22.77], [-8.48, 7.71, 22.84], [0.96, 4.86, 22.76], [0.53, 2.47, 23.92], [-8.1, 10.17, 23.97], [-1.96, 3.91, 6.65], [-0.74, 8.59, 6.66], [-6.21, 6.25, 8.06], [-3.1, 3.13, 7.85], [-2.24, 1.44, 7.86], [-3.97, 4.81, 7.87], [-4.25, 2.49, 9.23], [-1.95, 3.76, 9.22], [2.29, 6.87, 10.37], [-4.98, 5.63, 10.37], [-2.02, 9.38, 11.66], [-3.78, 6.25, 11.66], [-3.03, 4.53, 11.66], [0.35, 7.97, 11.66], [-4.98, 5.63, 12.95], [2.3, 6.87, 12.95], [-1.9, 3.74, 14.04], [-4.31, 2.51, 14.04], [-6.21, 6.25, 15.33], [-3.11, 3.13, 15.33], [-2.36, 1.41, 15.33], [-3.85, 4.84, 15.33], [-4.31, 2.51, 16.62], [-1.9, 3.74, 16.62], [2.3, 6.87, 17.71], [-4.98, 5.63, 17.71], [-2.01, 9.37, 19.05], [-3.77, 6.25, 18.99], [-3.03, 4.53, 18.99], [0.34, 7.96, 19.01], [-4.95, 5.61, 20.31], [2.29, 6.88, 20.29], [-1.99, 3.8, 21.44], [-4.25, 2.49, 21.47], [-1.35, 6.26, 22.61], [-3.08, 3.13, 22.83], [-2.19, 1.47, 22.81], [-4.0, 4.78, 22.9], [-0.7, 8.56, 24.03], [-1.89, 3.94, 23.98], [-2.52, 3.12, 53.79], [-0.1, 3.1, 53.22], [-1.27, 1.01, 51.24], [-2.55, 3.07, 49.33], [-0.13, 3.04, 48.38], [-2.53, 3.1, 46.62], [-0.11, 3.08, 45.68], [-1.29, 0.99, 43.77], [-2.55, 3.06, 41.86], [-0.13, 3.04, 40.92], [-2.53, 3.1, 39.16], [-0.11, 3.08, 38.22], [-1.29, 0.99, 36.31], [-2.55, 3.06, 34.39], [-0.13, 3.04, 33.46], [-2.53, 3.1, 31.7], [-0.12, 3.07, 30.78], [-1.29, 0.95, 28.86], [-2.57, 3.04, 27.01], [-0.2, 3.03, 26.28], [-6.21, 5.21, 53.79], [-3.79, 5.18, 53.22], [-4.97, 3.09, 51.24], [-6.24, 5.15, 49.33], [-3.83, 5.13, 48.38], [-6.23, 5.18, 46.62], [-3.8, 5.16, 45.68], [-4.98, 3.07, 43.77], [-6.25, 5.15, 41.86], [-3.83, 5.13, 40.92], [-6.23, 5.18, 39.16], [-3.8, 5.16, 38.22], [-4.98, 3.07, 36.31], [-6.25, 5.15, 34.39], [-3.83, 5.13, 33.46], [-6.23, 5.18, 31.7], [-3.81, 5.15, 30.77], [-5.03, 3.05, 28.86], [-6.26, 5.18, 26.8], [-3.83, 5.05, 26.28], [-2.6, 7.29, 53.79], [-0.18, 7.26, 53.22], [-1.36, 5.17, 51.24], [-2.63, 7.24, 49.33], [-0.22, 7.21, 48.38], [-2.62, 7.26, 46.62], [-0.19, 7.25, 45.68], [-1.37, 5.16, 43.77], [-2.64, 7.23, 41.86], [-0.22, 7.21, 40.92], [-2.62, 7.26, 39.16], [-0.19, 7.25, 38.22], [-1.37, 5.16, 36.31], [-2.64, 7.23, 34.39], [-0.22, 7.21, 33.46], [-2.62, 7.26, 31.7], [-0.2, 7.25, 30.77], [-1.38, 5.15, 28.86], [-2.65, 7.19, 26.78], [-0.21, 7.21, 26.31], [-9.91, 7.29, 53.79], [-7.48, 7.26, 53.22], [-8.66, 5.17, 51.24], [-9.94, 7.24, 49.33], [-7.52, 7.21, 48.38], [-9.92, 7.26, 46.62], [-7.5, 7.25, 45.68], [-8.68, 5.16, 43.77], [-9.94, 7.23, 41.86], [-7.52, 7.21, 40.92], [-9.92, 7.26, 39.16], [-7.5, 7.25, 38.22], [-8.68, 5.16, 36.31], [-9.94, 7.23, 34.39], [-7.52, 7.21, 33.46], [-9.92, 7.26, 31.7], [-7.5, 7.24, 30.77], [-8.68, 5.15, 28.87], [-9.97, 7.18, 26.8], [-7.55, 7.25, 26.31], [-6.3, 9.37, 53.79], [-3.87, 9.35, 53.22], [-5.05, 7.26, 51.24], [-6.33, 9.32, 49.33], [-3.91, 9.3, 48.38], [-6.31, 9.35, 46.62], [-3.89, 9.33, 45.68], [-5.07, 7.24, 43.77], [-6.33, 9.31, 41.86], [-3.91, 9.3, 40.92], [-6.31, 9.35, 39.16], [-3.89, 9.33, 38.22], [-5.07, 7.24, 36.31], [-6.33, 9.31, 34.39], [-3.91, 9.3, 33.46], [-6.31, 9.35, 31.7], [-3.9, 9.32, 30.78], [-5.06, 7.21, 28.87], [-6.33, 9.29, 27.0], [-3.92, 9.27, 26.33], [1.09, 5.21, 53.79], [-7.57, 11.43, 53.22], [-8.75, 9.34, 51.24], [1.06, 5.15, 49.33], [-7.6, 11.38, 48.38], [1.08, 5.18, 46.62], [-7.58, 11.42, 45.68], [-8.76, 9.32, 43.77], [1.06, 5.15, 41.86], [-7.6, 11.38, 40.92], [1.08, 5.18, 39.16], [-7.58, 11.42, 38.22], [-8.76, 9.32, 36.31], [1.06, 5.15, 34.39], [-7.6, 11.38, 33.46], [1.08, 5.18, 31.7], [-7.59, 11.4, 30.77], [-8.81, 9.3, 28.86], [1.03, 5.13, 26.83], [-7.62, 11.3, 26.31]], "largest_force_eV_per_A": 0.054}, "notes_on_the_results": {"warnings": ["Alone, the slab of BaTiF₆ carries a field, by which its bare levels were moved 0.12 eV."]}, "run_times": ["structure search with the learned potential PET-MAD and D3 (240 atoms): 295 s on 16 vCPUs (Intel Xeon).", "r²SCAN+rVV10 potentials and edges of a bulk crystal in our DFT code, 2 runs (5 to 8 atoms): 5 to 6 s each on 16 vCPUs (AMD EPYC).", "HSE06 band edges of a bulk crystal in our DFT code, 2 runs (5 to 8 atoms): 7 s each on 16 vCPUs (AMD EPYC).", "r²SCAN+rVV10 relaxation of a slab in our DFT code, 3 runs (120 to 240 atoms): 73 to 1,165 s each on 16 vCPUs (AMD EPYC).", "r²SCAN+rVV10 single point of a slab in our DFT code (240 atoms): 540 s on 60 vCPUs (Intel Xeon).", "r²SCAN+rVV10 single point of a slab in our DFT code, 2 runs (120 atoms): 67 to 112 s each on 16 vCPUs (AMD EPYC, Intel Xeon)."]}